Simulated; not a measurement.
{"material": "P6₃/m Nb₃S₄(10-10) on Fm-3m PbSe(100)", "family": "metals on semiconductors and insulators", "design": {"substrate": "PbSe", "film": "Nb3S4", "fit": 1}, "method": "One abrupt interface between two stoichiometric slabs in vacuum, at 0 K, with the film strained to the substrate. Indices are on the axes of each space group's standard setting. Each crystal was relaxed beforehand in r²SCAN+rVV10 in VASP. The learned potential PET-MAD ranked its faces and endings, and with D3 chose the arrangement, and but for magnetic metals and some other magnets set the film's thinning and inner displacements and each slab's far face, which DFT holds as they are. r²SCAN+rVV10 in our DFT code (PAW, 480 eV, dipole correction) relaxed up to 6 Å on each side of the interface, and the same atoms of each slab alone, for up to three pairs of endings. The values are those of the pair with the highest work of separation less the cost of its two cuts, which is the potential's less what the bare slabs gain in DFT. Band edges are those of the unstrained bulk crystals in HSE06, plus any spin–orbit shift, lined up by the atoms' potentials in each slab's middle, and followed to the interface along any field there. The spin–orbit shifts of PbSe are HSE06's own, on that build. They're how far the whole zone's edges move, against the mean potential, when the coupling is turned on.", "check_against_measurements": {"summary": "The barriers were compared with published measurements on 249 pairs, whatever face was measured and with a pair's two barriers related by its measured gap, and were 0.45 eV off for electrons and 0.53 for holes (root mean square), with the largest misses on wide gaps. Their differences between two substrates under one metal beat predicting none, though for electrons only narrowly without the gaps of over 5 eV, but those between two metals on one substrate didn't: they were 0.44 eV off against 0.38, though 70% of those measured at 0.2 eV or more had the right sign. The works were compared with those of 62 pairs, mostly from liquid drops on ceramics or glass and then raised by 28% (the median by which the solid metals' calculated surface energies exceed their liquids' measured surface tensions), and were 0.76 J/m² too high on average, most of all on nitrides, SiC and diamond, and their differences were worse than predicting none (1.04 against 0.54 J/m²). The dipole is unchecked. Where two metals' barriers were calculated to differ by 0.65 eV or more, the measured difference was typically a third of that, so a ranking of metals is the calculation's, and may not hold in real contacts. The 25 electron barriers that were calculated at 0.6 eV or less, with 1.5 eV or more for holes, were 0.5 eV too low on average. About a fifth of the library was added after this comparison: most of its magnets, ordered alloys and semimetals, every crystal of over 24 atoms, and those with Pr, Nd or a noble gas. Eleven electron barriers with those metals, seven of them Cr's, were then 0.77 eV off, or 0.43 without Cr on BN, which was 2.2 eV too low. Three more were stopped unfinished.", "properties": {"electron barrier": {"bar": "missed, with an error in a change of substrate of 0.63 eV, against a bar of 0.40 and 1.31 for predicting no change", "least_change_taken_as_resolved": "0.65 eV"}, "hole barrier": {"bar": "missed, with an error in a change of substrate of 0.80 eV, against a bar of 0.40 and 1.71 for predicting no change", "least_change_taken_as_resolved": "0.8 eV"}}, "failed": {"a barrier's change between two metals on one substrate": "an error of 0.44 eV, against a bar of 0.40 and 0.38 for predicting no change", "work of separation": "an error in a change of 1.04 J/m², against a bar of 0.45 and 0.54 for predicting no change"}}, "known_limit": "Against measurements of liquid metals on crystals with a gap, this method's works of separation did worse than predicting no change. They are those of ideal, clean faces, and can be many times the measured ones, above all on diamond, SiC and nitrides. Our DFT code often warns that a k-mesh, which is shifted off Γ, lacks the crystal's symmetry. For 107 bulk crystals with that warning, the HSE06 gaps were within 0.1 eV of VASP's. Its effect on the slabs is untested.", "warnings": ["Nothing tests how far the two crystals would react in time, or whether this interface could be grown. Other faces, endings or oxygen contents can give very different values."], "caution": "Some of these results are doubtful; see the notes after them.", "substrate": {"formula": "PbSe", "space_group": "Fm-3m", "lattice_lengths_A": [6.145, 6.145, 6.145], "face": "(100)", "cells_in_the_ending": 1, "outer_planes_before_relaxing": "PbSe, PbSe at 3.1 Å", "on_the_relaxed_bare_face": "each element's outermost atom lies at a depth of 0.0 Å for Se and 0.1 Å for Pb", "hse06_gap_eV": 0.15, "r2scan_rvv10_gap_without_spin_orbit_coupling_eV": 0.57, "spin_orbit_coupling_included": true, "bare_ionisation_energy_eV": 4.52, "bare_electron_affinity_eV": 4.37}, "film": {"formula": "Nb3S4", "space_group": "P6_3/m", "lattice_lengths_A": [9.586, 9.586, 3.385], "face": "(10-10)", "cells_in_the_ending": 1, "outer_planes_before_relaxing": "Nb, S at 0.5 Å, S at 1.4 Å, Nb at 1.9 Å", "on_the_relaxed_bare_face": "each element's outermost atom lies at a depth of 0.0 Å for Nb and 0.2 Å for S", "note": "The lattice lengths are the unstrained crystal's, and the bare levels the strained film's.", "bare_work_function_eV": 3.56}, "fit": "3 cells of Nb₃S₄(10-10) on 5 of PbSe(100), with [0001] along [01-3], in 94.4 Å² and 164 atoms; the film is strained by +1.4% and −4.3% in the plane and +1.9% along its normal", "values": {"electron_barrier_eV": null, "hole_barrier_eV": null, "work_of_separation_J_per_m2": 0.96, "shortest_distance_across_A": 2.62, "interface_dipole_eV": null}, "standard_errors": {"electron_barrier_eV": null, "hole_barrier_eV": null, "interface_dipole_eV": null}, "definitions": {"electron_barrier_eV": "The substrate's conduction edge less the Fermi level.", "hole_barrier_eV": "The Fermi level less the substrate's valence edge.", "work_of_separation_J_per_m2": "The energy to part the interface into two relaxed slabs, with the film still strained.", "shortest_distance_across_A": "The shortest distance between an atom of the substrate and one of the film.", "interface_dipole_eV": "How far joining raises the film's levels against the substrate's, from where a common vacuum level puts them.", "standard_errors": "Rough allowances for tied endings, a field in a slab, charge in r²SCAN's bands or a semimetal's gap on the k-mesh. They aren't statistical, and leave out the method's own error."}, "search": ["the learned potential PET-MAD, with D3's dispersion, relaxed 32 placings of 2 pairs of endings, and has a work of separation of 1.16 J/m² for this one", "PbSe ends, before relaxing and in one cell of its face, in PbSe, PbSe at 3.1 Å", "Nb₃S₄ ends, before relaxing and in one cell of its face, in Nb, S at 0.5 Å, S at 1.4 Å, Nb at 1.9 Å"], "other_endings": null, "bonding": "shortest distance across 2.62 Å (Nb–Se, the film's atom first); contacts within 1.17 times their covalent radii and 0.7 Å of both atoms' shortest: Nb–Se 5.3 per nm² at 2.62–3.10 Å, Nb–Pb 3.2 per nm² at 3.00–3.13 Å", "structure": {"cell_A": [[4.345, 8.69, 0.0], [-8.69, 4.345, 0.0], [0.0, 0.0, 53.76]], "symbols": "Pb Se Pb Se Pb Se Pb Se Pb Se Pb Se Pb Se Pb Se Pb Se Pb Se Pb Se Pb Se Pb Se Pb Se Pb Se Pb Se Pb Se Pb Se Pb Se Pb Se Pb Se Pb Se Pb Se Pb Se Pb Se Pb Se Pb Se Pb Se Pb Se Pb Se Pb Se Pb Se Pb Se Pb Se Pb Se Pb Se Pb Se Pb Se Pb Se Pb Se S S S Nb Nb Nb Nb S S S Nb S S Nb S S S Nb Nb Nb Nb S S S Nb S S Nb S S S Nb Nb Nb Nb S S S Nb S S Nb S S S Nb Nb Nb Nb S S S Nb S S Nb S S S Nb Nb Nb Nb S S S Nb S S Nb S S S Nb Nb Nb Nb S S S Nb S S Nb", "substrate_atoms": 80, "positions_from_the_learned_potential_A": [[-2.18, 6.52, 7.39], [-4.35, 4.34, 7.37], [-4.35, 4.34, 10.27], [-2.18, 6.51, 10.27], [-2.17, 6.52, 13.47], [-4.35, 4.35, 13.47], [-4.35, 4.35, 16.55], [-2.17, 6.52, 16.55], [-2.17, 6.52, 19.62], [-4.35, 4.35, 19.62], [-4.35, 4.35, 22.69], [-2.17, 6.52, 22.69], [-2.17, 6.48, 25.76], [-4.36, 4.33, 25.82], [-4.65, 4.24, 28.87], [-1.81, 6.41, 28.86], [-2.18, 10.86, 7.39], [-4.35, 8.68, 7.37], [-4.35, 8.69, 10.27], [-2.18, 10.86, 10.27], [-2.17, 10.86, 13.47], [-4.35, 8.69, 13.47], [-4.35, 8.69, 16.55], [-2.17, 10.86, 16.55], [-2.17, 10.86, 19.62], [-4.35, 8.69, 19.62], [-4.35, 8.69, 22.69], [-2.17, 10.86, 22.69], [-2.3, 10.88, 25.73], [-4.36, 8.64, 25.97], [-4.12, 8.46, 29.09], [-2.5, 10.88, 28.62], [-6.52, 6.52, 7.39], [-4.35, 13.03, 7.37], [4.34, 8.69, 10.27], [-6.52, 6.51, 10.27], [-6.52, 6.52, 13.47], [0.0, 0.0, 13.47], [0.0, 0.0, 16.55], [-6.52, 6.52, 16.55], [-6.52, 6.52, 19.62], [0.0, 0.0, 19.62], [0.0, 0.0, 22.69], [-6.52, 6.52, 22.69], [-6.47, 6.5, 25.81], [4.26, 8.73, 26.0], [-0.06, 0.08, 28.95], [-6.46, 6.43, 28.81], [2.17, 6.52, 7.39], [-0.0, 4.34, 7.37], [-0.0, 4.34, 10.27], [2.17, 6.51, 10.27], [2.17, 6.52, 13.47], [0.0, 4.35, 13.47], [0.0, 4.35, 16.55], [2.17, 6.52, 16.55], [2.17, 6.52, 19.62], [0.0, 4.35, 19.62], [0.0, 4.35, 22.69], [2.17, 6.52, 22.69], [2.19, 6.54, 25.9], [0.02, 4.33, 25.77], [0.52, 4.37, 28.68], [2.07, 6.7, 29.07], [-2.18, 2.17, 7.39], [-0.0, 8.68, 7.37], [-0.0, 8.69, 10.27], [-2.18, 2.17, 10.27], [-2.17, 2.17, 13.47], [0.0, 8.69, 13.47], [0.0, 8.69, 16.55], [-2.17, 2.17, 16.55], [-2.17, 2.17, 19.62], [0.0, 8.69, 19.62], [0.0, 8.69, 22.69], [-2.17, 2.17, 22.69], [-2.18, 2.24, 25.69], [-0.0, 8.7, 25.74], [-0.18, 9.09, 28.59], [-2.11, 2.53, 28.89], [2.12, 6.2, 46.39], [0.19, 8.98, 46.13], [-3.03, 10.59, 45.85], [-2.15, 8.34, 45.46], [3.46, 7.34, 44.73], [0.64, 6.94, 44.58], [-2.36, 10.25, 43.43], [-1.43, 7.97, 43.2], [-4.84, 9.68, 43.17], [2.0, 8.07, 42.88], [-4.8, 11.47, 41.31], [-2.6, 10.37, 40.88], [2.16, 6.17, 39.85], [-4.33, 9.41, 39.42], [-2.39, 8.43, 37.94], [-4.21, 11.17, 37.55], [1.09, 8.5, 37.4], [1.99, 6.24, 37.21], [-1.02, 9.55, 36.26], [-3.79, 9.14, 36.02], [1.89, 8.09, 35.08], [2.79, 5.84, 34.87], [-0.59, 7.52, 34.74], [-2.43, 10.27, 34.33], [-0.51, 9.26, 32.88], [1.69, 8.15, 32.41], [-2.23, 8.37, 31.45], [-0.11, 7.24, 30.93], [0.68, 3.3, 46.39], [-1.26, 6.08, 46.13], [-4.48, 7.69, 45.85], [-3.6, 5.44, 45.46], [2.01, 4.44, 44.73], [-0.81, 4.04, 44.58], [-3.8, 7.35, 43.43], [-2.87, 5.07, 43.2], [-6.29, 6.78, 43.17], [0.55, 5.17, 42.88], [-6.25, 8.57, 41.31], [-4.05, 7.47, 40.88], [0.71, 3.27, 39.85], [-5.78, 6.51, 39.42], [-3.83, 5.53, 37.94], [-5.66, 8.27, 37.55], [-0.36, 5.6, 37.4], [0.54, 3.35, 37.21], [-2.47, 6.66, 36.26], [-5.24, 6.24, 36.01], [0.44, 5.21, 35.07], [1.35, 2.95, 34.87], [-2.03, 4.64, 34.74], [-3.88, 7.38, 34.34], [-1.95, 6.42, 32.88], [0.2, 5.3, 32.33], [-3.72, 5.47, 31.48], [-1.57, 4.45, 30.89], [-0.77, 0.4, 46.39], [-2.71, 3.18, 46.13], [-5.93, 4.79, 45.85], [-5.05, 2.54, 45.46], [0.57, 1.55, 44.73], [-2.26, 1.14, 44.58], [-5.25, 4.45, 43.43], [-4.32, 2.18, 43.2], [-7.74, 3.88, 43.17], [-0.9, 2.28, 42.88], [-7.7, 5.68, 41.31], [-5.5, 4.57, 40.88], [-0.74, 0.37, 39.85], [-7.23, 3.62, 39.42], [-0.94, 11.32, 37.94], [-7.11, 5.37, 37.55], [-1.81, 2.7, 37.4], [3.44, 9.14, 37.21], [-3.91, 3.76, 36.26], [-6.69, 3.35, 36.01], [-0.99, 2.33, 35.07], [4.23, 8.75, 34.87], [0.87, 10.42, 34.73], [-5.31, 4.47, 34.33], [-3.33, 3.52, 32.88], [-1.11, 2.44, 32.34], [-5.05, 2.55, 31.44], [-2.91, 1.46, 31.11]], "relaxed_positions_A": [[-2.18, 6.52, 7.39], [-4.35, 4.34, 7.37], [-4.35, 4.34, 10.27], [-2.18, 6.51, 10.27], [-2.17, 6.52, 13.47], [-4.35, 4.35, 13.47], [-4.35, 4.35, 16.55], [-2.17, 6.52, 16.55], [-2.17, 6.52, 19.62], [-4.35, 4.35, 19.62], [-4.35, 4.35, 22.69], [-2.17, 6.52, 22.69], [-2.15, 6.49, 25.77], [-4.32, 4.32, 25.81], [-4.62, 4.25, 28.97], [-1.81, 6.42, 28.9], [-2.18, 10.86, 7.39], [-4.35, 8.68, 7.37], [-4.35, 8.69, 10.27], [-2.18, 10.86, 10.27], [-2.17, 10.86, 13.47], [-4.35, 8.69, 13.47], [-4.35, 8.69, 16.55], [-2.17, 10.86, 16.55], [-2.17, 10.86, 19.62], [-4.35, 8.69, 19.62], [-4.35, 8.69, 22.69], [-2.17, 10.86, 22.69], [-2.21, 10.83, 25.74], [-4.3, 8.64, 25.91], [-4.09, 8.49, 29.14], [-2.42, 10.85, 28.61], [-6.52, 6.52, 7.39], [-4.35, 13.03, 7.37], [4.34, 8.69, 10.27], [-6.52, 6.51, 10.27], [-6.52, 6.52, 13.47], [0.0, 0.0, 13.47], [0.0, 0.0, 16.55], [-6.52, 6.52, 16.55], [-6.52, 6.52, 19.62], [0.0, 0.0, 19.62], [0.0, 0.0, 22.69], [-6.52, 6.52, 22.69], [-6.41, 6.5, 25.82], [4.32, 8.7, 25.9], [0.03, 0.01, 28.81], [-6.45, 6.48, 28.8], [2.17, 6.52, 7.39], [-0.0, 4.34, 7.37], [-0.0, 4.34, 10.27], [2.17, 6.51, 10.27], [2.17, 6.52, 13.47], [0.0, 4.35, 13.47], [0.0, 4.35, 16.55], [2.17, 6.52, 16.55], [2.17, 6.52, 19.62], [0.0, 4.35, 19.62], [0.0, 4.35, 22.69], [2.17, 6.52, 22.69], [2.21, 6.53, 25.85], [0.05, 4.31, 25.8], [0.49, 4.4, 28.66], [2.1, 6.68, 28.98], [-2.18, 2.17, 7.39], [-0.0, 8.68, 7.37], [-0.0, 8.69, 10.27], [-2.18, 2.17, 10.27], [-2.17, 2.17, 13.47], [0.0, 8.69, 13.47], [0.0, 8.69, 16.55], [-2.17, 2.17, 16.55], [-2.17, 2.17, 19.62], [0.0, 8.69, 19.62], [0.0, 8.69, 22.69], [-2.17, 2.17, 22.69], [-2.2, 2.2, 25.7], [0.04, 8.64, 25.61], [0.0, 9.07, 28.61], [-2.07, 2.51, 28.9], [2.09, 6.24, 46.45], [0.16, 9.02, 46.19], [-3.06, 10.63, 45.91], [-2.18, 8.38, 45.52], [3.43, 7.38, 44.79], [0.61, 6.98, 44.64], [-2.39, 10.29, 43.49], [-1.46, 8.01, 43.26], [-4.87, 9.72, 43.23], [1.97, 8.11, 42.94], [-4.83, 11.51, 41.37], [-2.63, 10.41, 40.94], [2.13, 6.21, 39.91], [-4.36, 9.45, 39.48], [-2.42, 8.47, 38.0], [-4.24, 11.21, 37.6], [1.06, 8.54, 37.46], [1.96, 6.28, 37.27], [-1.05, 9.6, 36.32], [-3.82, 9.18, 36.07], [1.86, 8.14, 35.14], [2.75, 5.89, 34.91], [-0.62, 7.57, 34.78], [-2.46, 10.31, 34.39], [-0.54, 9.32, 32.89], [1.67, 8.2, 32.44], [-2.3, 8.39, 31.51], [-0.15, 7.3, 31.02], [0.65, 3.34, 46.45], [-1.29, 6.12, 46.19], [-4.51, 7.73, 45.91], [-3.63, 5.48, 45.52], [1.98, 4.48, 44.79], [-0.84, 4.08, 44.64], [-3.83, 7.39, 43.49], [-2.9, 5.11, 43.26], [-6.32, 6.82, 43.23], [0.52, 5.21, 42.94], [-6.28, 8.61, 41.37], [-4.08, 7.51, 40.94], [0.68, 3.31, 39.91], [-5.81, 6.55, 39.48], [-3.86, 5.57, 38.0], [-5.69, 8.31, 37.6], [-0.39, 5.64, 37.46], [0.51, 3.39, 37.27], [-2.5, 6.7, 36.33], [-5.27, 6.28, 36.07], [0.41, 5.25, 35.14], [1.31, 3.0, 34.92], [-2.06, 4.69, 34.8], [-3.91, 7.41, 34.39], [-1.99, 6.45, 32.91], [0.21, 5.32, 32.38], [-3.75, 5.51, 31.52], [-1.58, 4.46, 31.0], [-0.8, 0.44, 46.45], [-2.74, 3.22, 46.19], [-5.96, 4.83, 45.91], [-5.08, 2.59, 45.52], [0.54, 1.59, 44.79], [-2.29, 1.18, 44.64], [-5.28, 4.49, 43.49], [-4.35, 2.22, 43.26], [-7.77, 3.92, 43.23], [-0.93, 2.32, 42.94], [-7.73, 5.72, 41.37], [-5.53, 4.61, 40.94], [-0.77, 0.41, 39.91], [-7.25, 3.66, 39.48], [-0.97, 11.36, 38.0], [-7.14, 5.41, 37.6], [-1.84, 2.74, 37.46], [3.41, 9.18, 37.27], [-3.95, 3.8, 36.33], [-6.71, 3.38, 36.07], [-1.03, 2.36, 35.14], [4.2, 8.79, 34.91], [0.83, 10.47, 34.78], [-5.35, 4.51, 34.39], [-3.37, 3.55, 32.93], [-1.13, 2.46, 32.43], [-5.11, 2.64, 31.5], [-2.95, 1.53, 31.17]], "largest_force_eV_per_A": 0.043}, "notes_on_the_results": {"warnings": ["Spin–orbit coupling may close or invert PbSe's gap, so its edges may be out by a few tenths of an eV.", "The Fermi level has reached r²SCAN's own conduction band, whose carriers hold it back, so the barriers are less sure. The edges are read just behind the relaxed atoms.", "The comparison with measurements had no search of the whole zone, and took every spin–orbit shift from r²SCAN, so it doesn't test how the edges of PbSe are found here."], "why_null": "Values of electron_barrier_eV, hole_barrier_eV, interface_dipole_eV and other_endings that aren't known to be sound are left out."}, "run_times": ["structure search with the learned potential PET-MAD and D3 (164 atoms): 190 s on 16 vCPUs (Intel Xeon).", "r²SCAN+rVV10 potentials and edges of a bulk crystal in our DFT code (2 atoms): 4 s on 16 vCPUs (AMD EPYC).", "HSE06 band edges of a bulk crystal in our DFT code (2 atoms): 6 s on 16 vCPUs (AMD EPYC).", "r²SCAN+rVV10 relaxation of a slab in our DFT code, 5 runs (80 to 164 atoms): 45 to 902 s each on 16 vCPUs (AMD EPYC).", "r²SCAN+rVV10 single point of a slab in our DFT code, 2 runs (164 atoms): 215 to 371 s each on 60 vCPUs (AMD EPYC, Intel Xeon).", "r²SCAN+rVV10 single point of a slab in our DFT code, 3 runs (80 to 84 atoms): 61 to 90 s each on 16 vCPUs (AMD EPYC).", "HSE06 band edges of PbSe, at listed points and over the zone, in our DFT code (2 atoms): 9 s on 16 vCPUs (Intel Xeon).", "HSE06 band edges of PbSe over the zone, without and with spin–orbit coupling, each started from r²SCAN, in our DFT code (2 atoms): 41 s on 16 vCPUs (Intel Xeon)."]}